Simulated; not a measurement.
{"formula": "RaAl2(CO3)2(OH)4·3H2O", "space_group": "P-1", "property": "orbital make-up of the electronic states", "method": {"name": "r²SCAN+rVV10, with Löwdin's projections of the states", "program": "our DFT code", "known_error": "In our tests on 61 crystals, our DFT code and VASP agreed within 0.05 eV on a centre and 1 point on a share nine times in ten, but another choice of orbitals often changes a share by 10 to 60% of itself, and typically moves a centre by 0.1 eV, or by 0.3 for an early metal's d and 0.7 for a metal's p."}, "notes": ["Our DFT code projects the states on free atoms' orbitals, made orthogonal by Löwdin's method, and our own script averages over energy, so counts and shares are approximate.", "A shell's centre is the mean energy of the middle 80% of its filled states, over all its element's atoms, and its marks are the means around their 10% and 90% points. Its count includes its share of the bonds, so a formally empty shell has one too.", "What a shell has below the lowest energy that is counted, as in the 2s bands of N, O and F, is left out, so its count can be short.", "Energies are from the valence-band top, and states are counted down to −12 eV. A shell may have gaps between its marks, so its centre is a mean and needn't be a level. Weight in a distant band can pull a mark far out, and the centre too.", "The shares of the highest filled and the lowest empty state are means over any states that are degenerate with them. Those within 0.3 eV can differ, since a flatter band nearby can outweigh that state.", "The empty d shell of Ra is projected on for the shares, and not for the counts.", "The d shell of Ra is wide enough to take in part of the neighbours' states, so its weight in the filled states can be too high.", "The values leave out spin–orbit coupling.", "The remaining notes are on the crystal's structure and ground state.", "Nearly all the compounds of Ra from which the hull is built are copies of like elements' compounds, so a missing competing phase is likelier than usual.", "The gap in r²SCAN+rVV10 is typically 20 to 30% too narrow, by our tests."], "caution": "Some of these results are doubtful; see the notes after them.", "structure": {"cell": {"a": 5.656, "b": 9.619, "c": 10.305, "alpha": 115.4, "beta": 94.81, "gamma": 93.17}, "sites": [["Ra", "2i", 0.2264, 0.1403, 0.6669], ["Al", "1a", 0, 0, 0], ["Al", "1c", 0, 0.5, 0], ["Al", "1d", 0.5, 0, 0], ["Al", "1e", 0.5, 0.5, 0], ["H", "2i", 0.0508, 0.2188, 0.3995], ["H", "2i", 0.0953, 0.5238, 0.7068], ["H", "2i", 0.159, 0.742, 0.5021], ["H", "2i", 0.2038, 0.7897, 0.8076], ["H", "2i", 0.2467, 0.4227, 0.4123], ["H", "2i", 0.2357, 0.2834, -0.0006], ["H", "2i", 0.2544, 0.706, 0.9669], ["H", "2i", 0.2952, 0.2119, 0.1669], ["H", "2i", 0.3463, 0.5616, 0.6808], ["H", "2i", 0.4321, 0.3276, 0.4438], ["C", "2i", 0.277, 0.9585, 0.2267], ["C", "2i", 0.3076, 0.5915, 0.2737], ["O", "2i", 0.055, 0.8239, 0.5537], ["O", "2i", 0.07, 0.963, 0.1657], ["O", "2i", 0.0922, 0.5675, 0.2098], ["O", "2i", 0.1829, 0.5794, 0.6624], ["O", "2i", 0.2243, 0.8634, 0.9093], ["O", "2i", 0.2298, 0.3574, 0.9567], ["O", "2i", 0.2594, 0.6255, 1], ["O", "2i", 0.2727, 0.148, 0.0625], ["O", "2i", 0.2927, 0.9419, 0.3429], ["O", "2i", 0.3091, 0.3227, 0.3684], ["O", "2i", 0.3468, 0.6404, 0.4101], ["O", "2i", 0.4696, 0.97, 0.17], ["O", "2i", 0.4891, 0.5649, 0.2014]], "relaxed_in": "r²SCAN+rVV10", "starting_structure": "a guess, made by putting other elements into another crystal's structure, with its cell estimated from like compounds, by learned potentials and a fit to DFT's volumes"}, "values": {"filled_shells": {"Al 3p": {"electrons_per_atom": 0.7, "centre_eV": -4.82, "lower_mark_eV": -7.9, "upper_mark_eV": -1.9}, "H 1s": {"electrons_per_atom": 0.4, "centre_eV": -6.29, "lower_mark_eV": -7.6, "upper_mark_eV": -3.8}, "C 2p": {"electrons_per_atom": 1.4, "centre_eV": -5.52, "lower_mark_eV": -7.2, "upper_mark_eV": -4.3}, "O 2p": {"electrons_per_atom": 5.0, "centre_eV": -2.97, "lower_mark_eV": -7.1, "upper_mark_eV": -0.5}}, "shares_within_0.3_eV_of_the_valence_band_top_percent": {"O 2p": 96, "Ra 6d": 1, "Al 3p": 1, "the rest": 2}, "shares_within_0.3_eV_of_the_conduction_band_bottom_percent": {"H 1s": 33, "O 2p": 5, "C 2p": 4, "Ra 6d": 3, "Al 3p": 2, "the rest": 53}, "shares_of_the_highest_filled_state_percent": {"O 2p": 97, "the rest": 2}, "shares_of_the_lowest_empty_state_percent": {"H 1s": 33, "O 2p": 3, "Ra 6d": 1, "the rest": 62}}, "ground_state": {"method": "r²SCAN+rVV10", "program": "our DFT code", "energy_above_hull_meV_per_atom": 0, "magnetic_order": "none"}, "notes_on_the_results": {"notes": ["The rest of the states lies in shells that aren't named, such as most elements' outer s, or in no orbital, as between the atoms. At the conduction-band bottom it is so large that the named shells are a poor description. Most metals' empty p shells aren't projected on, so their neighbours' counts and shares take in part of that weight."]}, "run_times": {"this_property": ["Our DFT code, r²SCAN+rVV10 single point with density of states, 2 runs (56 atoms, 45 k-points, 420-point k-mesh for the density of states): 2.5 to 5.3 min each on 16 vCPUs.", "Of these, the runs added for the analysis of the shells (methods run: r²SCAN+rVV10) used 41 vCPU-minutes.", "Of these, the runs added for the analysis of the band edges (methods run: r²SCAN+rVV10) used 85 vCPU-minutes.", "A calculation may also rest on runs that weren't added for it."]}}